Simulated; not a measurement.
{"series": "Ordered monolayers: R = biphenyl-4-yl; bare monoclinic ZrO₂(-111); 4.51 molecules per nm²", "what_changes": "the head", "about": "These values are gathered from the members' own records, and the series may have further members that aren't given here. A pair of members is compared in the methods that have both. The methods disagree on it if two put it in opposite orders, each by more than any stated margin, and it's otherwise too close to tell if one is within that margin. Signs are counted likewise. A percentage is null where the mean size is within the margin. Agreement between methods doesn't show that they're right.", "quantities": [{"quantity": "the energy of the equation, per molecule, in eV", "methods_and_checks": ["Plane-wave PAW DFT in VASP 6.6.1, at 0 K with no vibrations. rev-vdW-DF2 relaxed the structures, and r²SCAN+rVV10, optB88-vdW and BEEF-vdW are single points on those. These calculations missed our marks against measured monolayers, as their changes of work function are off by 69 to 87%, mostly too negative, and their energies are unchecked. A second, harder search of 55 random layers found a packing over 0.1 eV lower for 3 of them, by up to 0.3 eV (16%). It moved their changes of work function, which depend strongly on the packing, by about 0.14 eV (12%) on average, and by up to 1.6 eV."], "members": [{"member": "R–COOH → RCOO* + H*", "rev-vdW-DF2": -2.55, "r²SCAN+rVV10": -2.78, "optB88-vdW": -2.94, "BEEF-vdW": -2.01}, {"member": "R–PO(OH)₂ → RPO₃H* + H*", "note": "A proton has passed between the cell's heads, which hold 0 and 2 acidic H, so the equation gives only their average form.", "rev-vdW-DF2": -3.05, "r²SCAN+rVV10": -3.36, "optB88-vdW": -3.46, "BEEF-vdW": -2.11}, {"member": "R–SH → RS* + H*", "note": "Protons moved as it relaxed. In each cell the molecules have given 1 to the face, where by the equation they give 2. The values are of the relaxed structure.", "rev-vdW-DF2": -1.6, "r²SCAN+rVV10": -1.77, "optB88-vdW": -1.93, "BEEF-vdW": -1.02}], "agreement": {"margin": 0.1, "all methods": {"on_each_member's_sign": {"agree": 3, "disagree": 0}, "on_each_pair's_order": {"agree": 2, "disagree": 0, "too_close_to_tell": 1}}, "r²SCAN+rVV10 against rev-vdW-DF2": {"on_each_member's_sign": {"agree": 3, "disagree": 0}, "on_each_pair's_order": {"agree": 3, "disagree": 0}, "mean_difference": -0.237, "mean_absolute_difference_as_percent_of_the_mean_size": 9.9, "mean_absolute_difference_in_changes_between_members_as_percent_of_their_mean_size": 9.7}, "optB88-vdW against rev-vdW-DF2": {"on_each_member's_sign": {"agree": 3, "disagree": 0}, "on_each_pair's_order": {"agree": 3, "disagree": 0}, "mean_difference": -0.377, "mean_absolute_difference_as_percent_of_the_mean_size": 15.7, "mean_absolute_difference_in_changes_between_members_as_percent_of_their_mean_size": 5.5}, "BEEF-vdW against rev-vdW-DF2": {"on_each_member's_sign": {"agree": 3, "disagree": 0}, "on_each_pair's_order": {"agree": 2, "disagree": 0, "too_close_to_tell": 1}, "mean_difference": 0.687, "mean_absolute_difference_as_percent_of_the_mean_size": 28.6, "mean_absolute_difference_in_changes_between_members_as_percent_of_their_mean_size": 27.6}}}, {"quantity": "the change of work function, in eV", "methods_and_checks": ["Plane-wave PAW DFT in VASP 6.6.1, at 0 K with no vibrations. rev-vdW-DF2 relaxed the structures, and r²SCAN+rVV10, optB88-vdW and BEEF-vdW are single points on those. These calculations missed our marks against measured monolayers, as their changes of work function are off by 69 to 87%, mostly too negative, and their energies are unchecked. A second, harder search of 55 random layers found a packing over 0.1 eV lower for 3 of them, by up to 0.3 eV (16%). It moved their changes of work function, which depend strongly on the packing, by about 0.14 eV (12%) on average, and by up to 1.6 eV."], "members": [{"member": "R–COOH → RCOO* + H*", "rev-vdW-DF2": -1.98, "r²SCAN+rVV10": -1.97, "optB88-vdW": -1.98, "BEEF-vdW": -1.87}, {"member": "R–PO(OH)₂ → RPO₃H* + H*", "note": "A proton has passed between the cell's heads, which hold 0 and 2 acidic H, so the equation gives only their average form.", "rev-vdW-DF2": -1.36, "r²SCAN+rVV10": -1.31, "optB88-vdW": -1.35, "BEEF-vdW": -1.25}, {"member": "R–SH → RS* + H*", "note": "Protons moved as it relaxed. In each cell the molecules have given 1 to the face, where by the equation they give 2. The values are of the relaxed structure.", "rev-vdW-DF2": -1.03, "r²SCAN+rVV10": -1.02, "optB88-vdW": -1.02, "BEEF-vdW": -0.93}], "agreement": {"margin": 0.3, "all methods": {"on_each_member's_sign": {"agree": 3, "disagree": 0}, "on_each_pair's_order": {"agree": 2, "disagree": 0, "too_close_to_tell": 1}}, "r²SCAN+rVV10 against rev-vdW-DF2": {"on_each_member's_sign": {"agree": 3, "disagree": 0}, "on_each_pair's_order": {"agree": 2, "disagree": 0, "too_close_to_tell": 1}, "mean_difference": 0.0233, "mean_absolute_difference_as_percent_of_the_mean_size": 1.6, "mean_absolute_difference_in_changes_between_members_as_percent_of_their_mean_size": 4.2}, "optB88-vdW against rev-vdW-DF2": {"on_each_member's_sign": {"agree": 3, "disagree": 0}, "on_each_pair's_order": {"agree": 3, "disagree": 0}, "mean_difference": 0.00667, "mean_absolute_difference_as_percent_of_the_mean_size": 0.5, "mean_absolute_difference_in_changes_between_members_as_percent_of_their_mean_size": 1.1}, "BEEF-vdW against rev-vdW-DF2": {"on_each_member's_sign": {"agree": 3, "disagree": 0}, "on_each_pair's_order": {"agree": 3, "disagree": 0}, "mean_difference": 0.107, "mean_absolute_difference_as_percent_of_the_mean_size": 7.3, "mean_absolute_difference_in_changes_between_members_as_percent_of_their_mean_size": 1.1}}}]}